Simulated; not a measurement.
{"material": "Pnma Ru₂Si(001) on P2₁/c NdPO₄(010)", "family": "metals on semiconductors and insulators", "design": {"substrate": "NdPO4", "film": "Ru2Si", "fit": 1}, "method": "One abrupt interface between two stoichiometric slabs in vacuum, at 0 K, with the film strained to the substrate. Indices are on the axes of each space group's standard setting. Each crystal was relaxed beforehand in r²SCAN+rVV10 in VASP. The learned potential PET-MAD ranked its faces and endings, and with D3 chose the arrangement, and but for magnetic metals and some other magnets set the film's thinning and inner displacements and each slab's far face, which DFT holds as they are. r²SCAN+rVV10 in our DFT code (PAW, 480 eV, dipole correction) relaxed up to 6 Å on each side of the interface, and the same atoms of each slab alone, for up to three pairs of endings. The values are those of the pair with the highest work of separation less the cost of its two cuts, which is the potential's less what the bare slabs gain in DFT. Band edges are those of the unstrained bulk crystals in HSE06, plus any spin–orbit shift from r²SCAN in VASP, lined up by the atoms' potentials in each slab's middle, and followed to the interface along any field there.", "check_against_measurements": {"summary": "The barriers were compared with published measurements on 249 pairs, whatever face was measured and with a pair's two barriers related by its measured gap, and were 0.45 eV off for electrons and 0.53 for holes (root mean square), with the largest misses on wide gaps. Their differences between two substrates under one metal beat predicting none, though for electrons only narrowly without the gaps of over 5 eV, but those between two metals on one substrate didn't: they were 0.44 eV off against 0.38, though 70% of those measured at 0.2 eV or more had the right sign. The works were compared with those of 62 pairs, mostly from liquid drops on ceramics or glass and then raised by 28% (the median by which the solid metals' calculated surface energies exceed their liquids' measured surface tensions), and were 0.76 J/m² too high on average, most of all on nitrides, SiC and diamond, and their differences were worse than predicting none (1.04 against 0.54 J/m²). The dipole is unchecked. Where two metals' barriers were calculated to differ by 0.65 eV or more, the measured difference was typically a third of that, so a ranking of metals is the calculation's, and may not hold in real contacts. The 25 electron barriers that were calculated at 0.6 eV or less, with 1.5 eV or more for holes, were 0.5 eV too low on average. About a fifth of the library was added after this comparison: most of its magnets, ordered alloys and semimetals, every crystal of over 24 atoms, and those with Pr, Nd or a noble gas. Eleven electron barriers with those metals, seven of them Cr's, were then 0.77 eV off, or 0.43 without Cr on BN, which was 2.2 eV too low. Three more were stopped unfinished.", "properties": {"electron barrier": {"bar": "missed, with an error in a change of substrate of 0.63 eV, against a bar of 0.40 and 1.31 for predicting no change", "least_change_taken_as_resolved": "0.65 eV"}, "hole barrier": {"bar": "missed, with an error in a change of substrate of 0.80 eV, against a bar of 0.40 and 1.71 for predicting no change", "least_change_taken_as_resolved": "0.8 eV"}}, "failed": {"a barrier's change between two metals on one substrate": "an error of 0.44 eV, against a bar of 0.40 and 0.38 for predicting no change", "work of separation": "an error in a change of 1.04 J/m², against a bar of 0.45 and 0.54 for predicting no change"}}, "known_limit": "Against measurements of liquid metals on crystals with a gap, this method's works of separation did worse than predicting no change. They are those of ideal, clean faces, and can be many times the measured ones, above all on diamond, SiC and nitrides.", "warnings": ["The 4f electrons of Nd are held in the core, as for a trivalent atom, by pslibrary's PAW files with an added f projector that was set by agreement with VASP.", "In real NdPO₄, 4f levels can lie inside this gap, which may then be narrower by half an eV or more, and neither code has them.", "Nothing tests how far the two crystals would react in time, or whether this interface could be grown. Other faces, endings or oxygen contents can give very different values."], "substrate": {"formula": "NdPO4", "space_group": "P2_1/c", "lattice_lengths_A": [6.391, 6.945, 8.117], "face": "(010)", "cells_in_the_ending": 1, "outer_planes_before_relaxing": "O, O at 0.7 Å, NdPO at 1.1 Å, O at 1.4 Å", "on_the_relaxed_bare_face": "each element's outermost atom lies at a depth of 0.0 Å for O, 1.0 Å for P and 1.1 Å for Nd", "hse06_gap_eV": 7.51, "r2scan_rvv10_gap_without_spin_orbit_coupling_eV": 6.37, "spin_orbit_coupling_included": true, "bare_ionisation_energy_eV": 8.34, "bare_electron_affinity_eV": 0.82}, "film": {"formula": "Ru2Si", "space_group": "Pnma", "lattice_lengths_A": [5.26, 4.004, 7.383], "face": "(001)", "cells_in_the_ending": 1, "outer_planes_before_relaxing": "RuSi, Ru at 1.1 Å, Ru at 1.6 Å, RuSi at 2.6 Å", "on_the_relaxed_bare_face": "each element's outermost atom lies at a depth of 0.0 Å for Ru and 0.1 Å for Si", "note": "The lattice lengths are the unstrained crystal's, and the bare levels the strained film's.", "bare_work_function_eV": 4.73}, "fit": "2 cells of Ru₂Si(001) on 1 of NdPO₄(010), with [110] along [100], in 41.8 Å² and 120 atoms; the film is strained by +2.8% and −3.5% in the plane and +0.6% along its normal", "values": {"electron_barrier_eV": 2.92, "hole_barrier_eV": 4.59, "work_of_separation_J_per_m2": 0.75, "shortest_distance_across_A": 2.16, "interface_dipole_eV": 0.98}, "standard_errors": {}, "definitions": {"electron_barrier_eV": "The substrate's conduction edge less the Fermi level.", "hole_barrier_eV": "The Fermi level less the substrate's valence edge.", "work_of_separation_J_per_m2": "The energy to part the interface into two relaxed slabs, with the film still strained.", "shortest_distance_across_A": "The shortest distance between an atom of the substrate and one of the film.", "interface_dipole_eV": "How far joining raises the film's levels against the substrate's, from where a common vacuum level puts them."}, "search": ["the learned potential PET-MAD, with D3's dispersion, relaxed 32 placings, and has a work of separation of 0.82 J/m² for this one", "NdPO₄ ends, before relaxing and in one cell of its face, in O, O at 0.7 Å, NdPO at 1.1 Å, O at 1.4 Å", "Ru₂Si ends, before relaxing and in one cell of its face, in RuSi, Ru at 1.1 Å, Ru at 1.6 Å, RuSi at 2.6 Å", "the potential has no spin, and was given La in place of Nd"], "other_endings": [], "bonding": "shortest distance across 2.16 Å (Ru–O, the film's atom first); contacts within 1.17 times their covalent radii and 0.7 Å of both atoms' shortest: Ru–O 4.8 per nm² at 2.16–2.30 Å, Si–Nd 2.4 per nm² at 3.13 Å", "structure": {"cell_A": [[6.391, 0.0, 0.0], [-1.578, 6.536, 0.0], [0.0, 0.0, 50.4]], "symbols": "O O Nd P O O O O P Nd O O O O Nd P O O O O P Nd O O O O Nd P O O O O P Nd O O O O Nd P O O O O P Nd O O O O Nd P O O O O P Nd O O O O Nd P O O O O P Nd O O Ru Si Ru Ru Si Ru Ru Si Ru Ru Si Ru Ru Si Ru Ru Si Ru Ru Si Ru Ru Si Ru Ru Si Ru Ru Si Ru Ru Si Ru Ru Si Ru Ru Si Ru Ru Si Ru Ru Si Ru Ru Si Ru", "substrate_atoms": 72, "positions_from_the_learned_potential_A": [[1.97, 1.79, 7.21], [4.05, 3.2, 7.87], [-0.12, 1.97, 8.36], [3.1, 2.03, 8.2], [4.83, 6.06, 8.6], [4.03, 0.8, 8.4], [0.3, 4.29, 8.74], [2.39, 2.46, 9.54], [-0.57, 5.31, 9.5], [2.65, 5.06, 9.5], [0.47, 6.25, 10.1], [4.94, 4.64, 10.58], [-0.08, 1.73, 10.77], [4.47, 0.11, 11.4], [2.18, 1.44, 11.8], [5.35, 1.27, 11.87], [2.2, 4.06, 11.88], [4.4, 2.39, 12.27], [0.46, 5.74, 12.79], [-0.18, 0.77, 13.06], [1.37, 4.55, 13.09], [4.61, 4.7, 13.12], [0.39, 3.44, 13.48], [2.38, 4.91, 14.19], [2.43, 1.62, 14.25], [4.42, 3.1, 14.96], [0.2, 1.84, 15.32], [3.44, 1.98, 15.35], [4.99, 5.77, 15.38], [4.36, 0.81, 15.7], [0.37, 4.08, 16.21], [2.59, 2.5, 16.54], [-0.54, 5.25, 16.56], [2.6, 5.11, 16.6], [0.43, 6.37, 16.96], [4.84, 4.89, 17.66], [-0.02, 1.64, 17.73], [4.38, 0.17, 18.43], [2.21, 1.43, 18.79], [5.36, 1.29, 18.82], [2.23, 4.04, 18.85], [4.44, 2.45, 19.18], [0.45, 5.72, 19.68], [-0.18, 0.77, 20.01], [1.37, 4.55, 20.03], [4.61, 4.7, 20.07], [0.39, 3.44, 20.43], [2.38, 4.91, 21.13], [2.43, 1.62, 21.2], [4.42, 3.1, 21.9], [0.2, 1.84, 22.26], [3.44, 1.98, 22.3], [4.99, 5.77, 22.32], [4.35, 0.8, 22.61], [0.41, 4.15, 23.14], [2.62, 2.48, 23.51], [-0.54, 5.27, 23.52], [2.65, 5.1, 23.55], [0.35, 6.44, 23.96], [4.88, 4.83, 24.62], [-0.13, 1.88, 24.83], [4.34, 0.25, 25.33], [2.16, 1.43, 25.88], [5.37, 1.23, 25.91], [2.41, 4.01, 25.85], [4.49, 2.26, 26.65], [0.62, 5.62, 26.76], [-0.03, 0.51, 26.84], [1.64, 4.53, 27.08], [4.85, 4.58, 27.1], [0.86, 3.3, 27.6], [2.7, 5.08, 28.02], [-0.23, 5.94, 43.19], [1.69, 4.4, 43.11], [4.1, 5.01, 42.42], [-0.25, 3.31, 41.94], [0.11, 5.66, 40.91], [2.16, 3.96, 40.74], [4.72, 4.5, 39.86], [0.42, 2.77, 39.58], [0.78, 5.09, 38.67], [2.78, 3.47, 38.16], [4.84, 4.38, 37.3], [0.32, 2.86, 37.07], [0.18, 5.57, 36.09], [2.06, 4.05, 35.85], [4.11, 4.97, 35.0], [-0.29, 3.34, 34.44], [0.07, 5.62, 33.57], [2.16, 3.92, 33.33], [4.65, 4.55, 32.36], [0.44, 2.76, 32.15], [0.77, 5.11, 31.21], [2.69, 3.27, 30.77], [5.12, 4.03, 30.15], [0.59, 2.58, 29.67], [3.75, 2.67, 43.19], [5.67, 1.13, 43.11], [1.69, 1.74, 42.42], [3.73, 0.04, 41.94], [4.09, 2.39, 40.91], [6.15, 0.69, 40.74], [2.31, 1.23, 39.86], [2.83, 6.04, 39.58], [4.76, 1.82, 38.67], [0.37, 0.2, 38.16], [2.43, 1.12, 37.3], [2.73, 6.13, 37.07], [4.16, 2.3, 36.09], [6.04, 0.78, 35.85], [1.71, 1.7, 35.0], [3.71, 0.07, 34.51], [4.07, 2.44, 33.58], [6.19, 0.67, 33.32], [2.35, 1.17, 32.45], [2.76, 6.06, 32.28], [4.78, 1.83, 31.26], [0.48, 0.32, 30.68], [2.84, 0.8, 30.1], [3.25, 5.72, 29.98]], "relaxed_positions_A": [[1.97, 1.79, 7.21], [4.05, 3.2, 7.87], [-0.12, 1.97, 8.36], [3.1, 2.03, 8.2], [4.83, 6.06, 8.6], [4.03, 0.8, 8.4], [0.3, 4.29, 8.74], [2.39, 2.46, 9.54], [-0.57, 5.31, 9.5], [2.65, 5.06, 9.5], [0.47, 6.25, 10.1], [4.94, 4.64, 10.58], [-0.08, 1.73, 10.77], [4.47, 0.11, 11.4], [2.18, 1.44, 11.8], [5.35, 1.27, 11.87], [2.2, 4.06, 11.88], [4.4, 2.39, 12.27], [0.46, 5.74, 12.79], [-0.18, 0.77, 13.06], [1.37, 4.55, 13.09], [4.61, 4.7, 13.12], [0.39, 3.44, 13.48], [2.38, 4.91, 14.19], [2.43, 1.62, 14.25], [4.42, 3.1, 14.96], [0.2, 1.84, 15.32], [3.44, 1.98, 15.35], [4.99, 5.77, 15.38], [4.36, 0.81, 15.7], [0.37, 4.08, 16.21], [2.59, 2.5, 16.54], [-0.54, 5.25, 16.56], [2.6, 5.11, 16.6], [0.43, 6.37, 16.96], [4.84, 4.89, 17.66], [-0.02, 1.64, 17.73], [4.38, 0.17, 18.43], [2.21, 1.43, 18.79], [5.36, 1.29, 18.82], [2.23, 4.04, 18.85], [4.44, 2.45, 19.18], [0.45, 5.72, 19.68], [-0.18, 0.77, 20.01], [1.37, 4.55, 20.03], [4.61, 4.7, 20.07], [0.39, 3.44, 20.43], [2.38, 4.91, 21.13], [2.43, 1.62, 21.2], [4.42, 3.1, 21.9], [0.2, 1.84, 22.26], [3.44, 1.98, 22.3], [4.99, 5.77, 22.32], [4.37, 0.81, 22.6], [0.42, 4.12, 23.12], [2.6, 2.47, 23.5], [-0.54, 5.24, 23.5], [2.63, 5.12, 23.53], [0.37, 6.4, 23.96], [4.86, 4.81, 24.59], [-0.11, 1.83, 24.72], [4.31, 0.26, 25.27], [2.15, 1.43, 25.78], [5.37, 1.23, 25.81], [2.36, 4.02, 25.72], [4.49, 2.3, 26.51], [0.62, 5.65, 26.73], [-0.03, 0.51, 26.75], [1.63, 4.53, 26.99], [4.88, 4.58, 27.01], [0.83, 3.3, 27.49], [2.74, 5.01, 27.92], [-0.22, 5.93, 43.16], [1.7, 4.39, 43.08], [4.11, 5.0, 42.39], [-0.24, 3.3, 41.91], [0.12, 5.65, 40.88], [2.18, 3.95, 40.71], [4.73, 4.49, 39.83], [0.43, 2.76, 39.54], [0.79, 5.08, 38.64], [2.79, 3.46, 38.12], [4.85, 4.38, 37.27], [0.34, 2.85, 37.04], [0.19, 5.56, 36.05], [2.07, 4.04, 35.82], [4.13, 4.96, 34.97], [-0.27, 3.34, 34.41], [0.1, 5.59, 33.52], [2.18, 3.92, 33.25], [4.68, 4.52, 32.32], [0.42, 2.78, 32.1], [0.8, 5.09, 31.15], [2.73, 3.26, 30.76], [5.13, 4.06, 30.08], [0.62, 2.53, 29.65], [3.77, 2.66, 43.16], [5.69, 1.12, 43.08], [1.7, 1.73, 42.39], [3.75, 0.03, 41.91], [4.11, 2.38, 40.88], [6.16, 0.68, 40.71], [2.32, 1.22, 39.83], [2.84, 6.03, 39.54], [4.78, 1.82, 38.64], [0.38, 0.19, 38.12], [2.44, 1.11, 37.27], [2.74, 6.12, 37.04], [4.18, 2.3, 36.05], [6.05, 0.77, 35.82], [1.72, 1.69, 34.97], [3.72, 0.06, 34.46], [4.1, 2.41, 33.53], [6.21, 0.68, 33.26], [2.36, 1.16, 32.41], [2.79, 6.06, 32.21], [4.79, 1.82, 31.2], [0.52, 0.24, 30.75], [2.81, 0.83, 30.03], [3.22, 5.75, 29.89]], "largest_force_eV_per_A": 0.066}, "run_times": ["structure search with the learned potential PET-MAD and D3 (120 atoms): 301 s on 16 vCPUs (AMD EPYC).", "r²SCAN+rVV10 potentials and edges of a bulk crystal in our DFT code (24 atoms): 10 s on 16 vCPUs (AMD EPYC).", "HSE06 band edges of a bulk crystal in our DFT code (24 atoms): 28 s on 60 vCPUs (AMD EPYC).", "r²SCAN+rVV10 relaxation of a slab in our DFT code, 3 runs (48 to 120 atoms): 214 to 459 s each on 16 vCPUs (Intel Xeon).", "r²SCAN+rVV10 single point of a slab in our DFT code, 3 runs (48 to 120 atoms): 74 to 338 s each on 16 vCPUs (Intel Xeon)."]}